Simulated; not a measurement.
{"property": "how strain changes a point defect's energies", "host": "wurtzite GaN", "formula": "GaN", "defect": "Cd on a site of Ga paired with S on a site of N", "symbol": "Cd_Ga–S_N", "method": "Plane-wave PAW DFT, in a supercell of 300 sites with one k-point at Γ, Gaussian smearing of 0.01 eV and no symmetry, at 0 K and without vibrations, dispersion or spin–orbit coupling. Each charge starts from its own lowest site, structure and spin, which a search of many sites, rebonded shapes and random moves had found in r²SCAN and HSE06, without strain and with an older build. HSE06 relaxed the atoms to 0.005 eV/Å without strain, and to 0.01 at each strain of the series. DD-r²SCAN, r²SCAN and HSEsol each moved the atoms again, without strain. Each method has its own lattice and elastic constants, and its cutoff's middle is 510 eV in HSE06, 570 eV in DD-r²SCAN, 570 eV in r²SCAN and 570 eV in HSEsol. DD-r²SCAN is a dielectric-dependent global hybrid on r²SCAN, whose 18.4% of exact exchange is the inverse of r²SCAN's optical permittivity. G₀W₀ gives only the slope of the host's gap, on r²SCAN's orbitals and lattice and among 6×6×2 k-points, and warned that its gap or screening isn't converged. Each relaxed cell was searched for lower electronic states, with an open shell's net spin held. A strained one starts from the unstrained structure and magnetic order, so another form may come lower under strain. Dipoles come from the stress less the perfect supercell's, averaged over the defect's own symmetry. Charged formation energies have Kumagai and Oba's correction, with r²SCAN's static permittivity and its slope in the strain. Their dipoles take the band edge's own slope, in place of the program's estimated offset.", "known_error": "Against measurements, and as a share of their mean size, HSE06 missed the volumes of 12 dopants in Si, Ge, GaAs and diamond by 20% on average, the pressure shifts of 16 levels in Si, Ge, GaAs and InP by 19%, and the traceless dipoles of 6 defects in Si and diamond by 26%, with every clear sign right. Most of those levels' shifts are largely the band's own. No other host was checked, and so no oxide or nitride.", "definitions": "Strain and stress are positive in tension. The conventional cell's a lies along x and its b in the plane of x and y, and tensors are listed as xx, yy, zz, yz, xz and xy. The elastic dipole is minus the formation energy's slope in the strain, with the atoms' chemical potentials fixed. The relaxation volume is that energy's slope in the pressure, where 1 Å³ is 6.24 meV/GPa. It's the crystal's change of volume at a fixed number of sites. An atom's listed neighbours are only its nearest, and may leave out bonds that are over about a tenth longer. A charged defect's values depend on where its electrons go, and have the Fermi level tied to the valence band's top unless they name the conduction band. Where a strain splits either edge, dipoles and slopes take its mean, while the series takes the highest valence state and the lowest conduction one. Under biaxial strain the crystal is a film on the named plane with a free face, and under uniaxial stress a bar along the named direction with free sides, both by linear elasticity. Slopes are for the printed orientation under each equivalent plane or direction. The series takes at each sign the one that lowers the energy most, as if the defect could turn. Each charge is oriented and turned by itself, so the difference of two charges' printed slopes needn't be a level's. The values hold only for the printed form and its copies under the host's symmetry. Any form on an unlike site or along an unlike bond (basal instead of along c, or the reverse) wasn't strained, though it can lie close in energy and have slopes of the other sign.", "notes": ["r²SCAN has no value for the charge +1, since its spin was shared out differently.", "At a biaxial strain of +2% in HSE06, the charge +1 may have changed its form, as an atom moved 0.19 Å, its spin moved and its energy is 70 meV lower than the stresses account for."], "host_crystal": {"space_group": "P6_3mc", "a_b_c_Å": {"HSE06": [3.185, 3.185, 5.178], "DD-r²SCAN": [3.171, 3.171, 5.157], "r²SCAN": [3.184, 3.184, 5.184], "HSEsol": [3.162, 3.162, 5.143]}, "volume_per_atom_Å3": {"HSE06": 11.37, "DD-r²SCAN": 11.23, "r²SCAN": 11.38, "HSEsol": 11.13}, "bulk_modulus_GPa": {"HSE06": 199, "DD-r²SCAN": 209, "r²SCAN": 196, "HSEsol": 210}, "elastic_constants_in_HSE06_GPa": {"C11": 368, "C12": 134, "C13": 96, "C33": 402, "C44": 101, "C66": 117}, "band_gap_eV": {"HSE06": 3.22, "DD-r²SCAN": 3.81, "r²SCAN": 2.37, "HSEsol": 3.33}, "gap_under_pressure_meV_per_GPa": {"HSE06": 38.6, "DD-r²SCAN": 37.6, "r²SCAN": 35.7, "HSEsol": 36.7, "G₀W₀": 46.2}, "dipole_to_add_per_unit_charge_for_the_conduction_band_in_HSE06_eV": [5.9, 5.9, 11.2, 0.0, 0.0, 0.0]}, "states": [{"charge": 1, "net_spin_μB": 1, "structure_in_HSE06": {"point_group_within_0.04_Å": "1", "in_words": "One Cd has 3 N at 2.10 to 2.21 Å and 1 S at 2.40 Å, and lies 0.36 Å from a site of Ga, which in the perfect crystal has 4 neighbours at a mean 1.95 Å. One S has 3 Ga at 2.22 to 2.25 Å and 1 Cd at 2.40 Å, and lies on a site of N, which in the perfect crystal has 4 neighbours at a mean 1.95 Å. The host's other largest moves are Ga by 0.35 Å and Ga by 0.31 Å. The largest moments, in μB, are 0.44 on N.", "nearest_atoms_Å": ["Cd -0.95 0.59 0.43", "S 0.95 -0.59 -0.43", "N -0.71 0.38 2.51", "N -0.72 2.48 -0.47", "N -2.53 -0.67 -0.47", "Ga 0.91 -2.66 0.38", "Ga 0.90 -0.54 -2.67", "Ga 2.72 0.52 0.37"]}, "Bader_charges_and_volumes_in_HSE06": "Cd +0.99 e and 14.9 Å³; S -1.03 e and 20.5 Å³; the perfect host's Ga +1.69 e and 9.1 Å³; the perfect host's N -1.69 e and 13.7 Å³", "elastic_dipole_eV": {"HSE06": [22.8, 26.3, 26.6, -1.3, 0.7, -0.8], "DD-r²SCAN": [23.5, 28.0, 27.8, -1.3, 0.7, -0.5], "HSEsol": [23.6, 25.7, 26.9, -1.3, 0.9, -1.2]}, "relaxation_volume_Å3": {"HSE06": 20.3, "DD-r²SCAN": 20.3, "HSEsol": 19.4}, "relaxation_volume_with_the_Fermi_level_at_the_conduction_band_Å3": {"HSE06": 26.5, "DD-r²SCAN": 26.3, "HSEsol": 25.3}, "slopes_of_the_formation_energy": {"meV_per_%_of_biaxial_strain": {"(0 0 1)": {"HSE06": -363, "DD-r²SCAN": -380, "HSEsol": -359}}, "meV_per_%_of_strain_under_uniaxial_stress": {"[1 0 0]": {"HSE06": -100, "DD-r²SCAN": -98, "HSEsol": -106}, "[1 1 0]": {"HSE06": -126, "DD-r²SCAN": -137, "HSEsol": -113}, "[0 1 0]": {"HSE06": -144, "DD-r²SCAN": -149, "HSEsol": -141}}}}, {"charge": 0, "net_spin_μB": 0, "structure_in_HSE06": {"point_group_within_0.1_Å": "m", "in_words": "One Cd has 3 N at 2.13 to 2.14 Å and 1 S at 2.41 Å, and lies 0.36 Å from a site of Ga, which in the perfect crystal has 4 neighbours at a mean 1.95 Å. One S has 3 Ga at 2.22 to 2.24 Å and 1 Cd at 2.41 Å, and lies on a site of N, which in the perfect crystal has 4 neighbours at a mean 1.95 Å. The host's other largest moves are Ga by 0.34 Å.", "nearest_atoms_Å": ["Cd -0.98 0.57 0.41", "S 0.98 -0.57 -0.40", "N -0.69 0.40 2.52", "N -2.52 -0.65 -0.45", "N -0.69 2.50 -0.45", "Ga 0.90 -2.64 0.39", "Ga 2.73 0.54 0.39", "Ga 0.89 -0.52 -2.64"]}, "Bader_charges_and_volumes_in_HSE06": "Cd +0.97 e and 14.9 Å³; S -1.05 e and 20.5 Å³", "elastic_dipole_eV": {"HSE06": [23.5, 25.1, 25.6, -0.7, 1.2, 1.4], "DD-r²SCAN": [24.4, 26.1, 26.7, -0.7, 1.3, 1.5], "r²SCAN": [23.2, 24.9, 25.4, -0.7, 1.2, 1.4], "HSEsol": [23.8, 25.4, 26.0, -0.7, 1.2, 1.4]}, "relaxation_volume_Å3": {"HSE06": 19.9, "DD-r²SCAN": 19.7, "r²SCAN": 20.0, "HSEsol": 19.2}, "slopes_of_the_formation_energy": {"meV_per_%_of_biaxial_strain": {"(0 0 1)": {"HSE06": -363, "DD-r²SCAN": -376, "r²SCAN": -362, "HSEsol": -363}}, "meV_per_%_of_strain_under_uniaxial_stress": {"[1 0 0], [0 1 0]": {"HSE06": -112, "DD-r²SCAN": -115, "r²SCAN": -111, "HSEsol": -111}, "[1 1 0]": {"HSE06": -145, "DD-r²SCAN": -150, "r²SCAN": -144, "HSEsol": -143}}}}], "levels": [{"transition": "(+1/0)", "above_the_valence_band_eV": {"HSE06": 0.11, "DD-r²SCAN": 0.34, "HSEsol": 0.09}, "growth_of_its_distance_from_the_valence_band_meV_per_GPa": {"HSE06": -3, "DD-r²SCAN": -3, "HSEsol": -1}, "growth_of_its_distance_from_the_conduction_band_meV_per_GPa": {"HSE06": 41, "DD-r²SCAN": 41, "HSEsol": 38}}], "agreement_of_the_methods": "Each of the defect's volumes and slopes has 3 to 4 methods. Of the 11 that aren't close to zero, they agree on every sign, and their range is a median 5% of the largest size.", "series_in_HSE06": {"hydrostatic_pressure": {"volume_change_%": [-1.5, 0.0, 1.5], "pressure_GPa": [3.09, 0.0, -2.88], "band_gap_eV": [3.341, 3.225, 3.11], "charge_+1": {"change_in_formation_energy_meV": [382, 0, -373], "the_same_at_the_conduction_band_meV": [498, 0, -488], "mean_distance_from_Cd_to_its_3_nearest_N_Å": [2.127, 2.138, 2.151], "mean_distance_from_S_to_its_3_nearest_Ga_Å": [2.226, 2.237, 2.247]}, "charge_0": {"change_in_formation_energy_meV": [376, 0, -366], "mean_distance_from_Cd_to_its_3_nearest_N_Å": [2.127, 2.137, 2.147], "mean_distance_from_S_to_its_3_nearest_Ga_Å": [2.215, 2.225, 2.235]}, "(+1/0)_above_the_valence_band_eV": [0.104, 0.11, 0.118]}, "biaxial_strain_on_(0 0 1)": {"strain_%": [-2.0, -1.0, 0.0, 1.0, 2.0], "stress_GPa": [-9.77, -4.71, 0.0, 4.37, 8.4], "volume_change_per_unit_strain": 1.52, "band_gap_eV": [3.321, 3.282, 3.225, 3.094, 2.944], "rise_of_the_valence_top_beyond_its_mean_slope_meV": [15, 4, 0, 62, 137], "charge_+1": {"change_in_formation_energy_meV": [716, 361, 0, -307, -716], "the_same_at_the_conduction_band_meV": [812, 418, 0, -438, -997], "mean_distance_from_Cd_to_its_3_nearest_N_Å": [2.114, 2.126, 2.138, 2.15, 2.164], "mean_distance_from_S_to_its_3_nearest_Ga_Å": [2.217, 2.227, 2.237, 2.246, 2.258]}, "charge_0": {"change_in_formation_energy_meV": [725, 363, 0, -362, -721], "mean_distance_from_Cd_to_its_3_nearest_N_Å": [2.118, 2.127, 2.137, 2.147, 2.157], "mean_distance_from_S_to_its_3_nearest_Ga_Å": [2.207, 2.216, 2.225, 2.235, 2.245]}, "(+1/0)_above_the_valence_band_eV": [0.119, 0.113, 0.11, 0.055, 0.105]}, "uniaxial_stress_along_[1 0 0]_unless_another_is_named": {"strain_%": [-1.0, 0.0, 1.0], "stress_GPa": [-3.15, 0.0, 3.02], "volume_change_per_unit_strain": 0.52, "band_gap_eV": [3.206, 3.225, 3.166], "rise_of_the_valence_top_beyond_its_mean_slope_meV": [39, 0, 36], "charge_+1": {"direction": ["[1 0 0]", null, "[0 1 0]"], "change_in_formation_energy_meV": [130, 0, -111], "the_same_at_the_conduction_band_meV": [111, 0, -170], "mean_distance_from_Cd_to_its_3_nearest_N_Å": [2.137, 2.138, 2.141], "mean_distance_from_S_to_its_3_nearest_Ga_Å": [2.237, 2.237, 2.24]}, "charge_0": {"direction": ["[1 0 0]", null, "[1 1 0]"], "change_in_formation_energy_meV": [110, 0, -147], "mean_distance_from_Cd_to_its_3_nearest_N_Å": [2.134, 2.137, 2.142], "mean_distance_from_S_to_its_3_nearest_Ga_Å": [2.223, 2.225, 2.23]}, "(+1/0)_above_the_valence_band_eV": [0.091, 0.11, 0.074]}}, "run_times": ["HSE06 relaxation and search for lower states of the perfect supercell, in the DFT code (300 atoms): 44 s on one H100.", "HSE06 relaxation and search for lower states, in the DFT code, 3 runs (300 atoms): 51 to 57 s each on one H100.", "HSE06 relaxations and searches for lower states under strain of the perfect supercell, in the DFT code, 5 runs (300 atoms): 83 to 145 s each on one H200.", "HSE06 relaxations and searches for lower states under strain, in the DFT code, 2 runs (300 atoms): 343 to 417 s each on one H100.", "DD-r²SCAN relaxation and search for lower states of the perfect supercell, in the DFT code (300 atoms): 58 s on one H200.", "DD-r²SCAN relaxation and search for lower states, in the DFT code, 2 runs (300 atoms): 65 to 84 s each on one H100.", "r²SCAN relaxation and search for lower states of the perfect supercell, in the DFT code (300 atoms): 103 s on 32 vCPUs (AMD EPYC).", "r²SCAN relaxation and search for lower states, in the DFT code, 2 runs (300 atoms): 140 to 384 s each on 32 vCPUs (AMD EPYC 9755).", "HSEsol relaxation and search for lower states of the perfect supercell, in the DFT code (300 atoms): 53 s on one H200.", "HSEsol relaxation and search for lower states, in the DFT code, 2 runs (300 atoms): 63 to 109 s each on one H100."]}